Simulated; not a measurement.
{"formula": "Mn5Si", "space_group": "Cmmm", "property": "magnetocrystalline anisotropy and orbital moments", "method": {"name": "r²SCAN with spin–orbit coupling, in the projected form, by second variation, summed by tetrahedra", "program": "dft", "known_error": "On 20 ferromagnetic metals in our tests, given their measured structures and orders, it had the measured easy direction for 16 and the anisotropy constant within a factor of two for 10, but another order can reverse its sign. r²SCAN has no unique form for spins that can tilt. On 60 random magnets with small cells, in the DFT code but with smearing, older PAW data and coarser k-meshes, the spin–orbit part in its multicollinear form, which we trust less, differed from the projected form's by a median of 21%, and had the other sign for 6. In the projected form, second variation came within 10% of self-consistent runs for 56 of the 58 of those that had both."}, "notes": ["These values belong to the calculated collinear order, which may well not be the real one, and another order would have others.", "The anisotropy is for 0 K, and includes the dipolar energy. We haven't tested the orbital moments against measurements.", "The remaining notes are on the crystal's structure and ground state.", "r²SCAN can give a metal moments that are too large, or that the real one lacks, and can choose the wrong order.", "r²SCAN's large moments on Mn made several metals' volumes over 5% too large in our tests."], "caution": "Some of these results are doubtful; see the notes after them.", "values": {"anisotropy_constant_MJ_per_m3": 0.041, "anisotropy_energy_meV_per_magnetic_atom": 0.0041, "easy_axis": "c", "hard_axis": "b", "direction_is_clear_of_the_k_point_error": false, "spin_magnetisation_T": 0.3, "orbital_moments_μB": {"spins along c": {"Mn1": 0.009, "Mn2": 0.01, "Mn3": 0.007}, "spins along a": {"Mn1": 0.009, "Mn2": 0.007, "Mn3": 0.009}}}, "structure": {"cell": {"a": 3.837, "b": 10.786, "c": 3.827}, "sites": [["Mn", "2a", 0, 0, 0], ["Mn", "4i", 0, 0.3375, 0], ["Mn", "4j", 0, 0.1643, 0.5], ["Si", "2c", 0.5, 0, 0.5]], "relaxed_in": "r²SCAN", "starting_structure": "a guess, made by putting other elements into a known structure and scaling its cell"}, "ground_state": {"method": "r²SCAN", "program": "dft", "energy_above_hull_meV_per_atom": 44, "magnetic_order": "ferrimagnetic", "kind_of_order_is_decided_in_this_method": false}, "notes_on_the_results": {"notes": ["In the calculated order, spins are opposed in half of the Mn1–Mn2 pairs at 2.60 Å and in half of the Mn1–Mn3 pairs at 2.61 Å. An element's sites are numbered as they come in the structure. The real crystal's pattern can be another.", "Spin–orbit coupling is added to the collinear state by second variation. In r²SCAN the spin moments within atomic spheres are Mn1 3.09; Mn2 3.09 and −3.58; Mn3 3.12 and −3.60; Si −0.05 μB.", "The easiest direction comes out as c. Spins along a cost 0.0041 meV per magnetic atom more, and along b, the hardest, 0.0999. The barrier between the first two is K = 0.041 MJ/m³, to within about 0.038 from the k-points and how they are summed. K is too near its error, so which direction is easier isn't settled.", "In meV per magnetic atom, the energy along a less that along c is made of +0.0034 from spin–orbit coupling in second variation with smearing, +0.0011 from removing the smearing and −0.0005 from the dipolar fields between the atoms (without a sample's shape). Half the change in each element's spin–orbit energy is Mn +0.0031, Si +0.0002. That splits what two elements cause together equally between them, and would add up to the first part if second order were exact.", "Orbital moments are means over a site's atoms, projected on orthogonalised (Löwdin) atomic orbitals, in second variation, and positive where parallel to the atom's spin.", "The anisotropy field 2|K|/M would be 0.341 T and the hardness 0.75, but no field, magnetic hardness or energy product is given as a value, since K's sign isn't settled.", "The dipolar part is summed over the spin density of the run without spin–orbit coupling. It leaves out each atom's field on itself, taking an atom to be all the points that lie nearest to it.", "In its projected form, r²SCAN sees the spin density only along the direction that is being tested, so a tilt of the spins away from that direction has no exchange field.", "The finest k-mesh has 4,800 points. The directions' energies are summed on it by tetrahedra, which have no smearing but converge more slowly with the k-mesh. The density, the spin and orbital moments and the elements' shares have a Gaussian smearing of 0.1 eV. The PAW data and the cutoff, of 528 eV, are the defaults of the DFT code.", "The remaining notes are on the crystal's structure and ground state.", "The magnetic order is undecided, since most of the net moment is that of Mn spins, alone or in chains or layers, on which the other spins' couplings largely cancel, and no order was obtained that differs only in that these alternate.", "A non-collinear magnetic order, of which none was calculated, is likely to be lower.", "In its magnetic order, a distortion shifts atoms by up to 0.09 Å, which is averaged out in the structure that is given."]}, "run_times": {"this_property": ["r²SCAN single point (6 atoms, 600 k-points, spin-polarised): 86 s on 4 vCPUs (Intel Xeon).", "NumPy and SciPy, dipolar sum over the spin density: 7 s on 4 vCPUs (Intel Xeon).", "r²SCAN single point with force-theorem magnetic anisotropy, continued from the converged state (6 atoms, 600 k-points, 4,800-point k-mesh for the non-self-consistent bands, spin-polarised): 15 min on 4 vCPUs (Intel Xeon).", "Together these used 67 vCPU-minutes."]}}